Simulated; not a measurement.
{"series": "The 180° wall on (010), with the tetragonal pattern reversed and the polar layers in register, which is locally Pbca, moving so that the threefold oxygens pass through the cations' plane, into the next tetrahedron along c, in HfO₂, on its own relaxed lattice, with a defect at (0.25, 0.75, 0.25) of the non-polar parent's cell, in a supercell of 336 sites", "what_changes": "the defect", "about": "These values are gathered from the members' own records, and the series may have further members that aren't given here. A pair of members is compared in the methods that have both. The methods disagree on it if two put it in opposite orders, each by more than any stated margin, and it's otherwise too close to tell if one is within that margin. Signs are counted likewise. A percentage is null where the mean size is within the margin. Agreement between methods doesn't show that they're right.", "quantities": [{"quantity": "the defect's binding energy to the wall, in eV", "methods_and_checks": ["Plane-wave PAW DFT at 0 K in the DFT code. The structures are r²SCAN+rVV10's, and the other methods are single points on those, scaled to their own lattices. No measured binding energy was found. In cells of 1.5 to 2.25 times the area, those of 54 cases in wurtzites changed on average by 7% of their mean size (one more took another form), three in PbTiO₃ by 27% and nine in HfO₂ by 23%."], "members": [{"member": "a vacancy of O, neutral", "r²SCAN+rVV10": 0.012, "r²SCAN": 0.011, "PBEsol": 0.013, "LDA": 0.015, "HSE06": 0.009}, {"member": "a vacancy of O, with a charge of +2", "r²SCAN+rVV10": -0.002, "r²SCAN": -0.002, "PBEsol": -0.002, "LDA": -0.002, "HSE06": -0.003}], "agreement": {"margin": 0.02, "all methods": {"on_each_member's_sign": {"agree": 0, "disagree": 0, "too_close_to_tell": 2}, "on_each_pair's_order": {"agree": 0, "disagree": 0, "too_close_to_tell": 1}}, "r²SCAN against r²SCAN+rVV10": {"on_each_member's_sign": {"agree": 0, "disagree": 0, "too_close_to_tell": 2}, "on_each_pair's_order": {"agree": 0, "disagree": 0, "too_close_to_tell": 1}, "mean_difference": -0.0005, "mean_absolute_difference_as_percent_of_the_mean_size": null, "mean_absolute_difference_in_changes_between_members_as_percent_of_their_mean_size": null}, "PBEsol against r²SCAN+rVV10": {"on_each_member's_sign": {"agree": 0, "disagree": 0, "too_close_to_tell": 2}, "on_each_pair's_order": {"agree": 0, "disagree": 0, "too_close_to_tell": 1}, "mean_difference": 0.0005, "mean_absolute_difference_as_percent_of_the_mean_size": null, "mean_absolute_difference_in_changes_between_members_as_percent_of_their_mean_size": null}, "LDA against r²SCAN+rVV10": {"on_each_member's_sign": {"agree": 0, "disagree": 0, "too_close_to_tell": 2}, "on_each_pair's_order": {"agree": 0, "disagree": 0, "too_close_to_tell": 1}, "mean_difference": 0.0015, "mean_absolute_difference_as_percent_of_the_mean_size": null, "mean_absolute_difference_in_changes_between_members_as_percent_of_their_mean_size": null}, "HSE06 against r²SCAN+rVV10": {"on_each_member's_sign": {"agree": 0, "disagree": 0, "too_close_to_tell": 2}, "on_each_pair's_order": {"agree": 0, "disagree": 0, "too_close_to_tell": 1}, "mean_difference": -0.002, "mean_absolute_difference_as_percent_of_the_mean_size": null, "mean_absolute_difference_in_changes_between_members_as_percent_of_their_mean_size": null}}}, {"quantity": "the barrier of the step through the defect, as the mean of its two directions, less the clean wall's, in eV", "methods_and_checks": ["Plane-wave PAW DFT at 0 K in the DFT code. The structures are r²SCAN+rVV10's, and the other methods are single points on those, scaled to their own lattices. These barriers are for a periodic cell, and none has been checked against a measurement. In AlN eight defects' effects on one changed by 100% of their mean size, on average, in a cell of twice the area."], "members": [{"member": "a vacancy of O, neutral", "note": "Switching carries the defect along, and a wall that leaves it behind wasn't calculated.", "r²SCAN+rVV10": -0.207, "r²SCAN": -0.215, "PBEsol": -0.209, "LDA": -0.219, "HSE06": -0.218}, {"member": "a vacancy of O, with a charge of +2", "note": "Switching carries the defect along, and a wall that leaves it behind wasn't calculated.", "r²SCAN+rVV10": -0.033, "r²SCAN": -0.065, "PBEsol": -0.062, "LDA": -0.041, "HSE06": -0.082}], "agreement": {"margin": 0.02, "all methods": {"on_each_member's_sign": {"agree": 2, "disagree": 0}, "on_each_pair's_order": {"agree": 1, "disagree": 0}}, "r²SCAN against r²SCAN+rVV10": {"on_each_member's_sign": {"agree": 2, "disagree": 0}, "on_each_pair's_order": {"agree": 1, "disagree": 0}, "mean_difference": -0.02, "mean_absolute_difference_as_percent_of_the_mean_size": 16.7, "mean_absolute_difference_in_changes_between_members_as_percent_of_their_mean_size": 13.8}, "PBEsol against r²SCAN+rVV10": {"on_each_member's_sign": {"agree": 2, "disagree": 0}, "on_each_pair's_order": {"agree": 1, "disagree": 0}, "mean_difference": -0.0155, "mean_absolute_difference_as_percent_of_the_mean_size": 12.9, "mean_absolute_difference_in_changes_between_members_as_percent_of_their_mean_size": 15.5}, "LDA against r²SCAN+rVV10": {"on_each_member's_sign": {"agree": 2, "disagree": 0}, "on_each_pair's_order": {"agree": 1, "disagree": 0}, "mean_difference": -0.01, "mean_absolute_difference_as_percent_of_the_mean_size": 8.3, "mean_absolute_difference_in_changes_between_members_as_percent_of_their_mean_size": 2.3}, "HSE06 against r²SCAN+rVV10": {"on_each_member's_sign": {"agree": 2, "disagree": 0}, "on_each_pair's_order": {"agree": 1, "disagree": 0}, "mean_difference": -0.03, "mean_absolute_difference_as_percent_of_the_mean_size": 25.0, "mean_absolute_difference_in_changes_between_members_as_percent_of_their_mean_size": 21.8}}}, {"quantity": "the highest climb to pass the defect, in the harder direction, less the clean wall's barrier, in eV", "methods_and_checks": ["Plane-wave PAW DFT at 0 K in the DFT code. The structures are r²SCAN+rVV10's, and the other methods are single points on those, scaled to their own lattices. These barriers are for a periodic cell, and none has been checked against a measurement. In AlN eight defects' effects on one changed by 100% of their mean size, on average, in a cell of twice the area."], "members": [{"member": "a vacancy of O, neutral", "note": "Switching carries the defect along, and a wall that leaves it behind wasn't calculated.", "r²SCAN+rVV10": 0.054, "r²SCAN": 0.05, "PBEsol": 0.046, "LDA": 0.049, "HSE06": 0.043}, {"member": "a vacancy of O, with a charge of +2", "note": "Switching carries the defect along, and a wall that leaves it behind wasn't calculated.", "r²SCAN+rVV10": 0.341, "r²SCAN": 0.342, "PBEsol": 0.325, "LDA": 0.328, "HSE06": 0.344}], "agreement": {"margin": 0.02, "all methods": {"on_each_member's_sign": {"agree": 2, "disagree": 0}, "on_each_pair's_order": {"agree": 1, "disagree": 0}}, "r²SCAN against r²SCAN+rVV10": {"on_each_member's_sign": {"agree": 2, "disagree": 0}, "on_each_pair's_order": {"agree": 1, "disagree": 0}, "mean_difference": -0.0015, "mean_absolute_difference_as_percent_of_the_mean_size": 1.3, "mean_absolute_difference_in_changes_between_members_as_percent_of_their_mean_size": 1.7}, "PBEsol against r²SCAN+rVV10": {"on_each_member's_sign": {"agree": 2, "disagree": 0}, "on_each_pair's_order": {"agree": 1, "disagree": 0}, "mean_difference": -0.012, "mean_absolute_difference_as_percent_of_the_mean_size": 6.1, "mean_absolute_difference_in_changes_between_members_as_percent_of_their_mean_size": 2.8}, "LDA against r²SCAN+rVV10": {"on_each_member's_sign": {"agree": 2, "disagree": 0}, "on_each_pair's_order": {"agree": 1, "disagree": 0}, "mean_difference": -0.009, "mean_absolute_difference_as_percent_of_the_mean_size": 4.6, "mean_absolute_difference_in_changes_between_members_as_percent_of_their_mean_size": 2.8}, "HSE06 against r²SCAN+rVV10": {"on_each_member's_sign": {"agree": 2, "disagree": 0}, "on_each_pair's_order": {"agree": 1, "disagree": 0}, "mean_difference": -0.004, "mean_absolute_difference_as_percent_of_the_mean_size": 3.5, "mean_absolute_difference_in_changes_between_members_as_percent_of_their_mean_size": 4.9}}}]}